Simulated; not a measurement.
{"property": "nucleation of a metal on a surface: a small cluster, flat against heaped", "metal": "Ru", "atoms": 2, "substrate": "α-cristobalite SiO₂(101) with 2.4 OSiMe₃ and 2.4 OH per nm²", "series": ["Ru clusters on α-cristobalite SiO₂(101) with 2.4 OSiMe₃ and 2.4 OH per nm², by the number of atoms", "Clusters of 2 atoms on α-cristobalite SiO₂(101) with 2.4 OSiMe₃ and 2.4 OH per nm², by the metal", "Clusters of 2 Ru atoms, by the substrate"], "slab": "The slab was cut from the bulk crystal, with two sheets of tetrahedra. Its lowest layers are held at the bulk's places, and their cut bonds are capped with H. Its top was annealed with the learned potential PET-MAD-S 1.6, and r²SCAN+rVV10 then chose among several forms. SiMe₃ took the place of H in half of the silanols. Its cell has 160 atoms. The groups are crowded, and this is one of several ways to place them.", "method": "Plane-wave PAW DFT, with a dipole correction, a 2×2 k-mesh and 0.03 eV of Gaussian smearing, from which the energies are extrapolated to none. r²SCAN+rVV10 (cutoff 570 eV) chose the structures. PBEsol (510 eV) and rev-vdW-DF2 (510 eV) relaxed those again wherever they give a value, with no wider search. All are on r²SCAN+rVV10's lattice. HSE06+D3(BJ) (510 eV) gives single points on r²SCAN+rVV10's structures. In the DFT code each final energy had a search for lower electronic states with collinear spins, which doesn't try every magnetic order. There is no spin–orbit, zero-point or thermal term, and no vibrations were calculated. The free atom is in each method's lowest state, which needn't be the real atom's.", "search": "The learned potentials PET-MAD-S v1.6.0 and PET-OMat-S v1.0.0 (with D3) and a third one relaxed 350 random, grown and altered starts, and any that split or came within 4.3 Å of its periodic image was dropped. r²SCAN+rVV10 at 450 eV on a 1×1 k-mesh shifted off Γ began to relax 19 of their low structures, and went on with 9, of which 6 had the full settings. A potential also chose some of the relaxations' steps, but every structure here ends on DFT's own forces (at most 0.06 eV/Å, or 0.08 in the other relaxed methods).", "definitions": "A cluster is heaped if an atom sits on top of others, or stands over 1.2 Å above one and clearly further from the slab, so an upright one counts. Any other is called flat, and can be tilted, puckered or even three-dimensional. Either may be a saddle. One under which a bond of the slab has parted counts apart, as reacted. Reactions, alloying and defects weren't searched for. But for their difference, the energies are of the lower of flat and heaped, and a positive binding is a gain.", "known_errors": "This method missed our own marks against measurements. In r²SCAN+rVV10, dimers' binding on metals had a median error of 47% (0.09 eV; always guessing the measured median gives 34%), too strong in 6 of 14, with the right sign in 10 of 11 changes over 0.1 eV. Lone atoms' binding, nearly all on metals, had a median error of 26% (0.53 eV; always guessing the measured median gives 15%), too strong in 21 of 26, with the right sign in 48 of 62 changes over 0.1 eV. Whether the flat cluster of six is the lower gave the observed wetting in 50 of 59 pairs, and wrongly said 'wets' in 9 and 'does not wet' in 0, while guessing that metals alone are wetted gets 50. No nitride, silica or passivated face was among these. A search of twice the effort from another seed, on 25 random pairs of this sort, ended over 0.1 eV lower for 8 of 129 structures and as much higher for 1 (by at most 1.2 eV, or 11% of that one's binding against free atoms). It found 6 forms that the first hadn't, and missed 3. With a denser mesh (and a metal one layer thicker) or a wider sheet, the binding per atom of 12 clusters of four against free atoms moved by at most 0.09 eV (2%). Heaped less flat moved by at most 0.11 eV (10% of its mean size), but for one case whose new search missed the lowest heap, by 2.0 eV.", "doubts": ["Some of these results are doubtful; see the notes after them."], "note": "Its flat form's atoms differ in height by 1.2 Å, so that form isn't a level layer.", "energies_eV": {"heaped less flat, for the whole cluster (positive if flat is lower)": {"r²SCAN+rVV10": 0.19, "PBEsol": 0.39, "rev-vdW-DF2": 0.16, "HSE06+D3(BJ)": 0.19}, "binding per atom, against lone adatoms": {"r²SCAN+rVV10": 1.12, "PBEsol": 1.0, "rev-vdW-DF2": 1.33, "HSE06+D3(BJ)": 0.9}, "binding of the last atom, against a lone adatom": {"r²SCAN+rVV10": 2.24, "PBEsol": 2.0, "rev-vdW-DF2": 2.66, "HSE06+D3(BJ)": 1.81}, "energy per atom over the bulk metal": {"r²SCAN+rVV10": 4.63, "PBEsol": 5.05, "rev-vdW-DF2": 4.76}, "binding per atom, against free atoms": {"r²SCAN+rVV10": 2.04, "PBEsol": 2.72, "rev-vdW-DF2": 2.4, "HSE06+D3(BJ)": 1.64}}, "agreement_on_the_sign": {"heaped less flat, for the whole cluster (positive if flat is lower)": "all 4 methods agree", "binding per atom, against lone adatoms": "all 4 methods agree"}, "reacted_over_the_lowest_intact_in_r²SCAN+rVV10_eV": -1.88, "structures_in_r²SCAN+rVV10": {"surface_cell_ang": [[12.86, 0.0], [-2.05, 12.69]], "flat": {"shape": "a line", "raised_atoms": 0, "distances_between_neighbours_ang": [2.17], "each_atom's_nearest_in_the_slab_ang": ["H 1.86, C 2.36", "O 2.33, H 2.61"], "heights_over_the_clean_slab's_highest_atom_but_H_ang": [-0.63, -1.84], "largest_move_of_a_slab_atom_but_H_ang": 0.69, "bader_charge_e": 0.15, "atoms'_Hirshfeld_moments_muB": [1.6, 2.3], "moment_of_the_cell_muB": 4.0, "highest_filled_and_lowest_empty_level_on_the_mesh_from_the_vacuum_eV": [-3.76, -2.68], "binding_within_the_cluster_lifted_off_and_frozen_eV": 2.82, "binding_of_that_frozen_cluster_to_the_slab_eV": 1.26, "distance_to_its_periodic_image_ang": 11.2, "atoms_from_its_middle_ang": ["Ru 0.32 -0.84 0.61", "Ru -0.32 0.84 -0.61"], "nearest_slab_atoms_ang": ["H -0.76 -2.10 -0.24", "H -1.52 -1.73 1.47", "O -1.16 2.43 -2.10", "C -1.42 -2.45 0.64", "H 1.71 -0.52 -1.52", "H -1.01 -3.39 1.01", "H -2.90 -0.38 -1.21", "H -1.36 3.35 -1.90", "O -0.51 0.45 -3.61", "H 3.21 0.44 0.85", "H 1.21 3.00 1.18", "H 1.02 -3.81 -0.48", "Si -1.34 1.83 -3.63"]}, "heaped": {"shape": "a line", "raised_atoms": 1, "distances_between_neighbours_ang": [2.14], "each_atom's_nearest_in_the_slab_ang": ["H 2.70, H 2.86, H 2.94", "O 2.35, H 2.36, O 2.60, O 2.67"], "heights_over_the_clean_slab's_highest_atom_but_H_ang": [-0.48, -2.46], "largest_move_of_a_slab_atom_but_H_ang": 0.68, "bader_charge_e": 0.14, "atoms'_Hirshfeld_moments_muB": [2.3, 1.6], "moment_of_the_cell_muB": 4.0, "highest_filled_and_lowest_empty_level_on_the_mesh_from_the_vacuum_eV": [-3.79, -2.89], "binding_within_the_cluster_lifted_off_and_frozen_eV": 2.77, "binding_of_that_frozen_cluster_to_the_slab_eV": 1.11, "distance_to_its_periodic_image_ang": 12.2, "atoms_from_its_middle_ang": ["Ru 0.07 -0.40 0.99", "Ru -0.07 0.40 -0.99"], "nearest_slab_atoms_ang": ["O 1.73 -0.79 -1.92", "H 1.63 -1.23 -1.04", "O -1.19 0.23 -3.33", "O -1.94 2.11 -1.83", "H -0.43 -3.12 0.25", "H 1.91 1.79 1.70", "H -0.71 2.80 0.61", "O 1.66 2.84 -1.26", "Si -2.01 1.63 -3.39", "H -2.17 3.01 -1.56"]}, "reacted": {"shape": "a line", "distances_between_neighbours_ang": [2.32], "each_atom's_nearest_in_the_slab_ang": ["H 1.97, H 2.05, C 2.08, Si 2.29", "C 2.03, H 2.09, Si 2.28"], "heights_over_the_clean_slab's_highest_atom_but_H_ang": [-0.45, 0.49], "slab_bonds_parted": {"C–Si": 2}, "largest_move_of_a_slab_atom_but_H_ang": 4.27, "bader_charge_e": -0.09, "atoms'_Hirshfeld_moments_muB": [0.7, 1.2], "moment_of_the_cell_muB": 2.0, "highest_filled_and_lowest_empty_level_on_the_mesh_from_the_vacuum_eV": [-4.04, -2.67], "distance_to_its_periodic_image_ang": 10.9, "atoms_from_its_middle_ang": ["Ru 0.48 -0.95 -0.47", "Ru -0.48 0.95 0.47"], "nearest_slab_atoms_ang": ["H 2.19 -0.28 0.25", "C 0.78 2.20 1.45", "H 0.19 -2.84 -1.21", "C -1.60 -1.03 -0.61", "H -2.13 -0.09 -0.29", "Si 0.49 1.05 -1.59", "C 3.00 -1.00 -0.04", "H 0.42 2.24 2.49", "C 1.20 -3.30 -1.18", "H 0.74 3.22 1.03", "H -1.97 -1.81 0.06", "H -0.22 -1.49 -2.99", "H 1.82 1.89 1.47", "H -1.99 -1.21 -1.61", "H -2.62 2.70 -0.03", "Si 2.81 -2.34 -1.34", "H 1.26 -3.92 -0.28", "H 3.31 -1.46 0.90", "H -2.32 2.42 -1.74", "H 3.81 -0.35 -0.38", "O -0.74 -2.21 -3.38"]}}, "states_in_HSE06+D3(BJ)": {"flat": {"moment_of_the_cell_muB": 4.0, "highest_filled_and_lowest_empty_level_on_the_mesh_from_the_vacuum_eV": [-3.86, -2.1]}, "heaped": {"moment_of_the_cell_muB": 4.0, "highest_filled_and_lowest_empty_level_on_the_mesh_from_the_vacuum_eV": [-3.81, -2.27]}, "clean slab": {"band_edges_from_the_vacuum_on_a_2x2_mesh_through_Gamma_eV": [-7.51, -0.78]}, "D3's_part_of_heaped_less_flat_which_can_jump_with_coordination_eV": 0.01}, "lone_adatom": {"binding_against_the_free_atom_eV": {"r²SCAN+rVV10": 0.92, "PBEsol": 1.72, "rev-vdW-DF2": 1.07, "HSE06+D3(BJ)": 0.74}, "in_r²SCAN+rVV10": {"each_atom's_nearest_in_the_slab_ang": ["H 1.81, H 1.85, C 2.31, C 2.32, C 2.64"], "heights_over_the_clean_slab's_highest_atom_but_H_ang": [-0.41], "largest_move_of_a_slab_atom_but_H_ang": 0.31, "bader_charge_e": 0.15, "atoms'_Hirshfeld_moments_muB": [1.8], "moment_of_the_cell_muB": 2.0, "highest_filled_and_lowest_empty_level_on_the_mesh_from_the_vacuum_eV": [-3.65, -2.27]}}, "free_atom's_unpaired_electrons": {"r²SCAN+rVV10": 4.0, "PBEsol": 4.0, "rev-vdW-DF2": 4.0, "HSE06+D3(BJ)": 4.0}, "bulk_metal_cohesive_energy_eV": {"r²SCAN+rVV10": 6.67, "PBEsol": 7.77, "rev-vdW-DF2": 7.16}, "clean_slab_in_r²SCAN+rVV10": {"band_edges_from_the_vacuum_on_a_2x2_mesh_through_Gamma_eV": [-6.86, -0.93]}, "notes_on_the_results": {"doubts": ["Under the flat cluster, a slab atom over 4.5 Å away moved by 0.7 Å, so its energy may include a change of the surface itself.", "An atom of the flat cluster lies 1.8 Å below the slab's highest atom but H, and so in the surface or a hollow of it.", "Under the heaped cluster, a slab atom over 4.5 Å away moved by 0.5 Å, so its energy may include a change of the surface itself.", "An atom of the heaped cluster lies 2.5 Å below the slab's highest atom but H, and so in the surface or a hollow of it.", "With 1 and 2 Ru a reacted structure lies lower in r²SCAN+rVV10, so the intact ones that the energies use are only metastable."]}, "run_times": ["relaxations with a learned potential, and not DFT, 6 runs (161 to 162 atoms): 1 to 12 s each on one shared H100.", "search for a cluster's structures on the learned potential PET-MAD-S v1.6.0, 2 runs (161 to 162 atoms): 1,372 to 2,020 s each on 8 vCPUs (AMD EPYC).", "search for a cluster's structures on the learned potential PET-OMat-S v1.0.0, 2 runs (161 to 162 atoms): 1,351 to 1,382 s each on 8 vCPUs (AMD EPYC, Intel Xeon).", "r²SCAN+rVV10 points of a first look at a cluster, in the DFT code, 15 runs (161 to 162 atoms): 273 to 1,607 s each on 8 vCPUs (AMD EPYC, Intel Xeon).", "r²SCAN+rVV10 points of a first look at a cluster (first steps chosen on PET-MAD-S v1.6.0, corrected to them), in the DFT code, 9 runs (161 to 162 atoms): 184 to 740 s each on 8 vCPUs (AMD EPYC, Intel Xeon).", "r²SCAN+rVV10 points of a first look at a cluster (first steps chosen on PET-OMat-S v1.0.0, corrected to them), in the DFT code, 6 runs (161 to 162 atoms): 279 to 746 s each on 8 vCPUs (AMD EPYC, Intel Xeon).", "r²SCAN+rVV10 points that relax a cluster, in the DFT code, 8 runs (161 to 162 atoms): 200 to 1,461 s each on 8 vCPUs (AMD EPYC, Intel Xeon).", "r²SCAN+rVV10 points that relax a cluster (first steps chosen on PET-MAD-S v1.6.0, corrected to them), in the DFT code, 5 runs (161 to 162 atoms): 71 to 699 s each on 8 vCPUs (AMD EPYC, Intel Xeon).", "r²SCAN+rVV10 points that relax a cluster (first steps chosen on PET-OMat-S v1.0.0, corrected to them), in the DFT code (162 atoms): 1,973 s on 8 vCPUs (Intel Xeon).", "r²SCAN+rVV10 points that relax a cluster, with the search for lower states, in the DFT code, 6 runs (161 to 162 atoms): 395 to 2,066 s each on 16 vCPUs (AMD EPYC, Intel Xeon).", "r²SCAN+rVV10 points that relax a cluster, with the search for lower states (first steps chosen on PET-MAD-S v1.6.0, corrected to them), in the DFT code, 3 runs (161 to 162 atoms): 582 to 1,155 s each on 16 vCPUs (Intel Xeon).", "PBEsol points that relax a cluster, with the search for lower states, in the DFT code, 3 runs (161 to 162 atoms): 535 to 683 s each on 16 vCPUs (AMD EPYC).", "rev-vdW-DF2 points that relax a cluster, with the search for lower states, in the DFT code, 3 runs (161 to 162 atoms): 450 to 3,302 s each on 16 vCPUs (AMD EPYC, Intel Xeon).", "HSE06+D3(BJ) single point of a cluster on its slab, with the search for lower states, in the DFT code, 2 runs (162 atoms): 7,389 to 9,910 s each on 32 vCPUs (Intel Xeon).", "r²SCAN+rVV10 single points of a cluster lifted off its slab, with the search for lower states, in the DFT code, 2 runs (2 atoms): 133 to 363 s each on 8 vCPUs (AMD EPYC, Intel Xeon).", "r²SCAN+rVV10 relaxation of a clean slab (160 atoms): 491 s on 16 vCPUs (Intel Xeon).", "test of whether clusters break a slab's bonds, on the learned potential PET-MAD-S v1.6.0 (164 atoms): 925 s on 4 vCPUs (AMD EPYC).", "test of whether clusters break a slab's bonds, on the learned potential PET-OMat-S v1.0.0 (164 atoms): 788 s on 4 vCPUs (AMD EPYC).", "drawing of a cluster's random starts, 14 runs (161 to 166 atoms): 1 to 3 s each on 4 vCPUs (AMD EPYC).", "PBEsol relaxation of a clean slab, 2 runs (160 atoms): 266 to 339 s each on 16 vCPUs (Intel Xeon).", "rev-vdW-DF2 relaxation of a clean slab, 2 runs (160 atoms): 228 to 1,029 s each on 16 vCPUs (AMD EPYC, Intel Xeon).", "HSE06+D3(BJ) single point of a cluster on its slab, with the search for lower states, in the DFT code (161 atoms): 84 s on one H200.", "r²SCAN+rVV10 single point of a clean slab, with the search for lower states, in the DFT code (160 atoms): 132 s on 16 vCPUs (AMD EPYC).", "r²SCAN+rVV10 states of a free atom in the DFT code (1 atoms): 60 s on 8 vCPUs (AMD EPYC).", "r²SCAN+rVV10 relaxation of a bulk metal in the DFT code (2 atoms): 21 s on 8 vCPUs (AMD EPYC).", "r²SCAN+rVV10 single point of a clean slab, for its band edges, in the DFT code (160 atoms): 9 s on one H200.", "PBEsol single point of a clean slab, with the search for lower states, in the DFT code (160 atoms): 150 s on 16 vCPUs (AMD EPYC).", "PBEsol states of a free atom in the DFT code (1 atoms): 14 s on 8 vCPUs (AMD EPYC).", "PBEsol relaxation of a bulk metal in the DFT code (2 atoms): 10 s on 8 vCPUs (AMD EPYC).", "rev-vdW-DF2 single point of a clean slab, with the search for lower states, in the DFT code (160 atoms): 121 s on 16 vCPUs (AMD EPYC).", "rev-vdW-DF2 states of a free atom in the DFT code (1 atoms): 30 s on 8 vCPUs (AMD EPYC).", "rev-vdW-DF2 relaxation of a bulk metal in the DFT code (2 atoms): 11 s on 8 vCPUs (AMD EPYC).", "HSE06+D3(BJ) single point of a clean slab, with the search for lower states, in the DFT code (160 atoms): 59 s on one H200.", "HSE06+D3(BJ) states of a free atom in the DFT code (1 atoms): 48 s on 8 vCPUs (AMD EPYC).", "HSE06+D3(BJ) single point of a clean slab, for its band edges, in the DFT code (160 atoms): 12 s on one H200."]}